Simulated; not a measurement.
{"property": "how strain changes a point defect's energies", "host": "zinc-blende BN", "formula": "BN", "defect": "Be on a site of B paired with a vacancy of B", "symbol": "Be_B–v_B", "method": "Plane-wave PAW DFT, in a supercell of 256 sites with one k-point away from Γ, Gaussian smearing of 0.01 eV and no symmetry, at 0 K and without vibrations, dispersion or spin–orbit coupling. Each charge starts from its own lowest site, structure and spin, which a search of many sites, rebonded shapes and random moves had found in r²SCAN and HSE06, without strain and with an older build. Other low shapes or spins were tried again here, and any that came lower was taken. HSE06 relaxed the atoms to 0.005 eV/Å without strain, and to 0.01 at each strain of the series. DD-r²SCAN and r²SCAN each moved the atoms again, without strain. Each method has its own lattice and elastic constants, and its cutoff's middle is 510 eV in HSE06, 570 eV in DD-r²SCAN and 570 eV in r²SCAN. DD-r²SCAN is a dielectric-dependent global hybrid on r²SCAN, whose 22.4% of exact exchange is the inverse of r²SCAN's optical permittivity. G₀W₀ gives only the slope of the host's gap, on r²SCAN's orbitals and lattice and among 6×6×6 k-points. Each relaxed cell was searched for lower electronic states, with an open shell's net spin held. A strained one starts from the unstrained structure and magnetic order, so another form may come lower under strain. Dipoles come from the stress less the perfect supercell's, averaged over the defect's own symmetry. Charged formation energies have Kumagai and Oba's correction, with r²SCAN's static permittivity and its slope in the strain. Their dipoles take the band edge's own slope, in place of the program's estimated offset.", "known_error": "Against measurements, and as a share of their mean size, HSE06 missed the volumes of 12 dopants in Si, Ge, GaAs and diamond by 20% on average, the pressure shifts of 16 levels in Si, Ge, GaAs and InP by 19%, and the traceless dipoles of 6 defects in Si and diamond by 26%, with every clear sign right. Most of those levels' shifts are largely the band's own. No other host was checked, and so no oxide or nitride.", "definitions": "Strain and stress are positive in tension. The conventional cell's a lies along x and its b in the plane of x and y, and tensors are listed as xx, yy, zz, yz, xz and xy. The elastic dipole is minus the formation energy's slope in the strain, with the atoms' chemical potentials fixed. The relaxation volume is that energy's slope in the pressure, where 1 Å³ is 6.24 meV/GPa. It's the crystal's change of volume at a fixed number of sites. An atom's listed neighbours are only its nearest, and may leave out bonds that are over about a tenth longer. So these volumes and the series leave out the new site that a vacancy's atom may take elsewhere, which its formation volume and enthalpy would include. A charged defect's values depend on where its electrons go, and have the Fermi level tied to the valence band's top unless they name the conduction band. Where a strain splits either edge, dipoles and slopes take its mean, while the series takes the highest valence state and the lowest conduction one. Under biaxial strain the crystal is a film on the named plane with a free face, and under uniaxial stress a bar along the named direction with free sides, both by linear elasticity. Slopes are for the printed orientation under each equivalent plane or direction. The series takes at each sign the one that lowers the energy most, as if the defect could turn. Each charge is oriented and turned by itself, so the difference of two charges' printed slopes needn't be a level's.", "notes": ["At the charge 0: Another spin lay close in the search, so the spin is uncertain.", "At the charge -1: In the search this pair lay above its separated parts at every Fermi level, so it isn't bound, and would last only while they can't move.", "At the charge -2: In the search this pair lay above its separated parts at every Fermi level, so it isn't bound, and would last only while they can't move.", "By the search it can also take the charge -4 and -3, at which it wasn't strained."], "host_crystal": {"space_group": "F-43m", "a_b_c_Å": {"HSE06": [3.596, 3.596, 3.596], "DD-r²SCAN": [3.592, 3.592, 3.592], "r²SCAN": [3.61, 3.61, 3.61]}, "volume_per_atom_Å3": {"HSE06": 5.81, "DD-r²SCAN": 5.79, "r²SCAN": 5.88}, "bulk_modulus_GPa": {"HSE06": 404, "DD-r²SCAN": 411, "r²SCAN": 390}, "elastic_constants_in_HSE06_GPa": {"C11": 841, "C12": 186, "C44": 482}, "band_gap_eV": {"HSE06": 5.8, "DD-r²SCAN": 6.7, "r²SCAN": 5.0}, "gap_under_pressure_meV_per_GPa": {"HSE06": 3.3, "DD-r²SCAN": 3.8, "r²SCAN": 3.3, "G₀W₀": 5.0}, "dipole_to_add_per_unit_charge_for_the_conduction_band_in_HSE06_eV": [1.3, 1.3, 1.3, 0.0, 0.0, 0.0]}, "states": [{"charge": 0, "net_spin_μB": 2, "structure_in_HSE06": {"point_group_within_0.04_Å": "m", "in_words": "One Be has 4 N at 1.62 to 1.67 Å, and lies on a site of B, which in the perfect crystal has 4 neighbours at a mean 1.56 Å. A site of B, which in the perfect crystal has 4 neighbours at a mean 1.56 Å, is empty, with 4 N at 1.67 to 1.74 Å from its middle. The largest moments, in μB, are 0.62 on N, 0.62 on N, 0.59 on N and -0.47 on N.", "nearest_atoms_Å": ["Be -0.02 0.89 -0.89", "N -0.93 -0.05 -1.86", "N -0.93 1.86 0.05", "N 1.06 0.03 -0.03", "N 0.97 1.84 -1.84", "N 1.04 -1.88 1.88", "N -0.98 0.12 1.89", "N -0.98 -1.89 -0.12"]}, "Bader_charges_and_volumes_in_HSE06": "Be +1.69 e and 1.3 Å³; the perfect host's B +2.24 e and 1.5 Å³; the perfect host's N -2.24 e and 10.1 Å³", "elastic_dipole_eV": {"HSE06": [14.4, 11.1, 11.1, 4.0, 1.3, -1.3], "DD-r²SCAN": [15.1, 11.9, 11.9, 3.7, 1.2, -1.2], "r²SCAN": [13.0, 9.6, 9.6, 4.1, 1.2, -1.2]}, "relaxation_volume_Å3": {"HSE06": 4.8, "DD-r²SCAN": 5.0, "r²SCAN": 4.4}, "slopes_of_the_formation_energy": {"meV_per_%_of_biaxial_strain": {"(0 0 1), (0 1 0)": {"HSE06": -206, "DD-r²SCAN": -218, "r²SCAN": -186}, "(1 0 0)": {"HSE06": -158, "DD-r²SCAN": -172, "r²SCAN": -137}}, "meV_per_%_of_strain_under_uniaxial_stress": {"[1 1 0], [1 0 -1]": {"HSE06": -91, "DD-r²SCAN": -99, "r²SCAN": -82}, "[1 -1 0], [1 0 1]": {"HSE06": -116, "DD-r²SCAN": -122, "r²SCAN": -105}, "[0 1 1]": {"HSE06": -119, "DD-r²SCAN": -123, "r²SCAN": -110}, "[0 1 -1]": {"HSE06": -40, "DD-r²SCAN": -50, "r²SCAN": -28}}}}, {"charge": -1, "net_spin_μB": 3, "structure_in_HSE06": {"point_group_within_0.04_Å": "m", "in_words": "One Be has 4 N at 1.61 to 1.67 Å, and lies on a site of B, which in the perfect crystal has 4 neighbours at a mean 1.56 Å. A site of B, which in the perfect crystal has 4 neighbours at a mean 1.56 Å, is empty, with 4 N at 1.67 to 1.70 Å from its middle. The largest moments, in μB, are 0.61 on N, 0.54 on N, 0.54 on N and 0.46 on N.", "nearest_atoms_Å": ["Be 0.89 0.01 0.89", "N 0.04 -1.05 0.04", "N 1.85 0.94 -0.05", "N -0.05 0.94 1.85", "N 1.85 -0.96 1.85", "N -1.85 -0.98 -1.85", "N -1.87 0.97 0.09", "N 0.09 0.97 -1.87"]}, "Bader_charges_and_volumes_in_HSE06": "Be +1.69 e and 1.3 Å³", "elastic_dipole_eV": {"HSE06": [9.5, 11.9, 9.5, -0.1, -1.7, -0.1], "DD-r²SCAN": [9.7, 11.9, 9.7, -0.2, -1.7, -0.2], "r²SCAN": [9.2, 11.7, 9.2, -0.1, -1.7, -0.1]}, "relaxation_volume_Å3": {"HSE06": 4.1, "DD-r²SCAN": 4.1, "r²SCAN": 4.1}, "relaxation_volume_with_the_Fermi_level_at_the_conduction_band_Å3": {"HSE06": 3.6, "DD-r²SCAN": 3.5, "r²SCAN": 3.6}, "slopes_of_the_formation_energy": {"meV_per_%_of_biaxial_strain": {"(0 0 1), (1 0 0)": {"HSE06": -172, "DD-r²SCAN": -174, "r²SCAN": -170}, "(0 1 0)": {"HSE06": -138, "DD-r²SCAN": -142, "r²SCAN": -136}}, "meV_per_%_of_strain_under_uniaxial_stress": {"[1 1 0], [1 0 -1], [0 1 1]": {"HSE06": -86, "DD-r²SCAN": -87, "r²SCAN": -85}, "[1 -1 0], [0 1 -1]": {"HSE06": -88, "DD-r²SCAN": -90, "r²SCAN": -86}, "[1 0 1]": {"HSE06": -53, "DD-r²SCAN": -55, "r²SCAN": -51}}}}, {"charge": -2, "net_spin_μB": 2, "structure_in_HSE06": {"point_group_within_0.04_Å": "1", "in_words": "One Be has 4 N at 1.61 to 1.68 Å, and lies on a site of B, which in the perfect crystal has 4 neighbours at a mean 1.56 Å. A site of B, which in the perfect crystal has 4 neighbours at a mean 1.56 Å, is empty, with 4 N at 1.67 to 1.71 Å from its middle. The largest moments, in μB, are 0.62 on N, 0.57 on N, 0.13 on N and 0.12 on N.", "nearest_atoms_Å": ["Be -0.89 -0.01 0.89", "N -0.04 1.07 0.05", "N 0.05 -0.94 1.86", "N -1.86 -0.94 -0.04", "N 1.86 0.99 -1.82", "N -0.08 -0.97 -1.83", "N -1.85 0.97 1.86", "N 1.88 -0.98 0.10"]}, "Bader_charges_and_volumes_in_HSE06": "Be +1.69 e and 1.3 Å³", "elastic_dipole_eV": {"HSE06": [11.7, 15.6, 9.0, 0.4, 1.8, 4.1], "DD-r²SCAN": [12.4, 15.8, 9.4, 0.5, 2.0, 4.3], "r²SCAN": [10.0, 16.1, 8.7, -0.9, 1.2, 3.4]}, "relaxation_volume_Å3": {"HSE06": 4.8, "DD-r²SCAN": 4.9, "r²SCAN": 4.8}, "relaxation_volume_with_the_Fermi_level_at_the_conduction_band_Å3": {"HSE06": 3.7, "DD-r²SCAN": 3.7, "r²SCAN": 3.7}, "slopes_of_the_formation_energy": {"meV_per_%_of_biaxial_strain": {"(0 0 1)": {"HSE06": -234, "DD-r²SCAN": -241, "r²SCAN": -225}, "(0 1 0)": {"HSE06": -137, "DD-r²SCAN": -149, "r²SCAN": -119}, "(1 0 0)": {"HSE06": -195, "DD-r²SCAN": -199, "r²SCAN": -206}}, "meV_per_%_of_strain_under_uniaxial_stress": {"[1 1 0]": {"HSE06": -159, "DD-r²SCAN": -164, "r²SCAN": -147}, "[1 -1 0]": {"HSE06": -77, "DD-r²SCAN": -79, "r²SCAN": -79}, "[1 0 -1]": {"HSE06": -52, "DD-r²SCAN": -55, "r²SCAN": -48}, "[0 1 1]": {"HSE06": -102, "DD-r²SCAN": -106, "r²SCAN": -95}, "[0 1 -1]": {"HSE06": -95, "DD-r²SCAN": -95, "r²SCAN": -112}, "[1 0 1]": {"HSE06": -87, "DD-r²SCAN": -95, "r²SCAN": -71}}}}], "levels": [{"transition": "(0/-1)", "above_the_valence_band_eV": {"HSE06": 0.94, "DD-r²SCAN": 1.38, "r²SCAN": 0.5}, "growth_of_its_distance_from_the_valence_band_meV_per_GPa": {"HSE06": -5, "DD-r²SCAN": -6, "r²SCAN": -2}, "growth_of_its_distance_from_the_conduction_band_meV_per_GPa": {"HSE06": 8, "DD-r²SCAN": 10, "r²SCAN": 5}}, {"transition": "(-1/-2)", "above_the_valence_band_eV": {"HSE06": 2.76, "DD-r²SCAN": 3.15, "r²SCAN": 2.18}, "growth_of_its_distance_from_the_valence_band_meV_per_GPa": {"HSE06": 4, "DD-r²SCAN": 5, "r²SCAN": 4}, "growth_of_its_distance_from_the_conduction_band_meV_per_GPa": {"HSE06": -1, "DD-r²SCAN": -1, "r²SCAN": -1}}], "agreement_of_the_methods": "Each of the defect's volumes and slopes has 3 methods. Of the 28 that aren't close to zero, they agree on every sign, and their range is a median 11% of the largest size. They agree on the order of the charges' volumes.", "series_in_HSE06": {"hydrostatic_pressure": {"volume_change_%": [-1.5, 0.0, 1.5], "pressure_GPa": [6.24, 0.0, -5.89], "band_gap_eV": [5.824, 5.805, 5.784], "charge_0": {"change_in_formation_energy_meV": [176, 0, -189], "mean_distance_from_Be_to_its_4_nearest_N_Å": [1.629, 1.639, 1.648], "mean_distance_from_an_empty_site_of_B_to_its_neighbours_Å": [1.7, 1.72, 1.74]}, "charge_-1": {"change_in_formation_energy_meV": [150, 0, -161], "mean_distance_from_Be_to_its_4_nearest_N_Å": [1.628, 1.638, 1.648], "mean_distance_from_an_empty_site_of_B_to_its_neighbours_Å": [1.667, 1.685, 1.704]}, "charge_-2": {"change_in_formation_energy_meV": [178, 0, -189], "mean_distance_from_Be_to_its_4_nearest_N_Å": [1.63, 1.64, 1.649], "mean_distance_from_an_empty_site_of_B_to_its_neighbours_Å": [1.669, 1.687, 1.704]}, "(0/-1)_above_the_valence_band_eV": [0.912, 0.938, 0.965], "(-1/-2)_above_the_valence_band_eV": [2.787, 2.759, 2.731]}, "biaxial_strain_on_(0 0 1)_unless_another_is_named": {"strain_%": [-2.0, -1.0, 0.0, 1.0, 2.0], "stress_GPa": [-20.32, -9.8, 0.0, 9.12, 17.6], "volume_change_per_unit_strain": 1.56, "band_gap_eV": [5.566, 5.687, 5.805, 5.522, 5.257], "rise_of_the_valence_top_beyond_its_mean_slope_meV": [110, 52, 0, 95, 186], "what_spin–orbit_coupling_would_add_to_that_rise_meV": [-1, -1, 0, -8, -7], "charge_0": {"plane": ["(1 0 0)", "(1 0 0)", null, "(0 0 1)", "(0 0 1)"], "change_in_formation_energy_meV": [221, 135, 0, -225, -485], "mean_distance_from_Be_to_its_4_nearest_N_Å": [1.623, 1.631, 1.639, 1.649, 1.66], "mean_distance_from_an_empty_site_of_B_to_its_neighbours_Å": [1.677, 1.699, 1.72, 1.741, 1.762]}, "charge_-1": {"plane": ["(0 1 0)", "(0 1 0)", null, "(0 0 1)", "(0 0 1)"], "change_in_formation_energy_meV": [104, 72, 0, -284, -592], "mean_distance_from_Be_to_its_4_nearest_N_Å": [1.621, 1.629, 1.638, 1.649, 1.66], "mean_distance_from_an_empty_site_of_B_to_its_neighbours_Å": [1.65, 1.668, 1.685, 1.705, 1.725]}, "charge_-2": {"plane": ["(0 1 0)", "(0 1 0)", null, "(0 0 1)", "(0 0 1)"], "change_in_formation_energy_meV": [-53, 9, 0, -439, -894], "mean_distance_from_Be_to_its_4_nearest_N_Å": [1.625, 1.632, 1.64, 1.65, 1.661], "mean_distance_from_an_empty_site_of_B_to_its_neighbours_Å": [1.646, 1.667, 1.687, 1.705, 1.724]}, "(0/-1)_above_the_valence_band_eV": [0.821, 0.875, 0.938, 0.879, 0.83], "(-1/-2)_above_the_valence_band_eV": [2.602, 2.697, 2.759, 2.604, 2.457]}, "uniaxial_stress_along_[1 1 0]_unless_another_is_named": {"strain_%": [-1.0, 0.0, 1.0], "stress_GPa": [-9.84, 0.0, 9.25], "volume_change_per_unit_strain": 0.79, "band_gap_eV": [5.718, 5.805, 5.655], "rise_of_the_valence_top_beyond_its_mean_slope_meV": [53, 0, 47], "what_spin–orbit_coupling_would_add_to_that_rise_meV": [-7, 0, -7], "charge_0": {"direction": ["[0 1 -1]", null, "[0 1 1]"], "change_in_formation_energy_meV": [26, 0, -127], "mean_distance_from_Be_to_its_4_nearest_N_Å": [1.636, 1.639, 1.644], "mean_distance_from_an_empty_site_of_B_to_its_neighbours_Å": [1.709, 1.72, 1.73]}, "charge_-1": {"direction": ["[1 0 1]", null, "[1 -1 0]"], "change_in_formation_energy_meV": [-8, 0, -144], "mean_distance_from_Be_to_its_4_nearest_N_Å": [1.635, 1.638, 1.643], "mean_distance_from_an_empty_site_of_B_to_its_neighbours_Å": [1.677, 1.685, 1.696]}, "charge_-2": {"direction": ["[1 0 -1]", null, "[1 1 0]"], "change_in_formation_energy_meV": [-65, 0, -260], "mean_distance_from_Be_to_its_4_nearest_N_Å": [1.637, 1.64, 1.645], "mean_distance_from_an_empty_site_of_B_to_its_neighbours_Å": [1.677, 1.687, 1.695]}, "(0/-1)_above_the_valence_band_eV": [0.905, 0.938, 0.921], "(-1/-2)_above_the_valence_band_eV": [2.702, 2.759, 2.644]}}, "run_times": ["r²SCAN relaxation and search for lower states of the perfect supercell, in the DFT code (256 atoms): 100 s on 8 vCPUs (AMD EPYC).", "r²SCAN relaxation, in the DFT code, 2 runs (255 atoms): 137 to 150 s each on 8 vCPUs (AMD EPYC 9755).", "HSE06 relaxation and search for lower states of the perfect supercell, in the DFT code (256 atoms): 29 s on one H200.", "HSE06 relaxation, in the DFT code, 2 runs (255 atoms): 17 s each on one H100.", "HSE06 relaxation and search for lower states, in the DFT code, 3 runs (255 atoms): 38 to 46 s each on one H100.", "HSE06 relaxations and searches for lower states under strain of the perfect supercell, in the DFT code, 3 runs (256 atoms): 44 to 54 s each on one H100.", "HSE06 relaxations and searches for lower states under strain of the perfect supercell, in the DFT code, 7 runs (256 atoms): 42 to 103 s each on one H200.", "HSE06 relaxations and searches for lower states under strain, in the DFT code, 3 runs (255 atoms): 162 to 215 s each on one H100.", "DD-r²SCAN relaxation and search for lower states of the perfect supercell, in the DFT code (256 atoms): 29 s on one H200.", "DD-r²SCAN relaxation and search for lower states, in the DFT code, 3 runs (255 atoms): 44 to 66 s each on one H100.", "r²SCAN relaxation and search for lower states, in the DFT code, 3 runs (255 atoms): 511 to 682 s each on 8 vCPUs (AMD EPYC 9755)."]}